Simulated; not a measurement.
{"formula": "Sr3YB24", "space_group": "Pmmm", "property": "Bader charges", "method": {"name": "r²SCAN, with Bader's analysis of the density", "program": "our DFT code", "known_error": "In our tests on over 100 crystals, our DFT code's and VASP's mean charges of an element differed by 0.01 e in the median, and by about 0.3 e at most, in perchlorates, where our DFT code's match a calculation with all the electrons."}, "notes": ["Sites are numbered by element in the order of the structure's list, and are given only where an element's atoms differ by 0.05 e or more.", "A Bader charge is not an oxidation state: in a salt it's usually smaller, and in an alloy it also counts how the atoms share the space.", "Our own script averages the atoms' charges, and gives any maximum of the density on a bond between two like atoms of a non-metal or metalloid to those atoms.", "Electrons between the atoms, as in an electride, count as an atom's unless the density has a maximum there."], "structure": {"cell": {"a": 4.158, "b": 5.887, "c": 11.756}, "sites": [["Sr", "1a", 0, 0, 0], ["Sr", "2r", 0, 0.5, 0.2498], ["Y", "1c", 0, 0, 0.5], ["B", "2k", 0.2027, 0.5, 0], ["B", "2l", 0.2011, 0.5, 0.5], ["B", "4v", 0.5, 0.1489, 0.1775], ["B", "4v", 0.5, 0.1491, 0.3266], ["B", "4v", 0.5, 0.3511, 0.0748], ["B", "4v", 0.5, 0.3512, 0.4257], ["B", "4w", 0.2019, 0, 0.253]], "relaxed_in": "r²SCAN", "starting_structure": "a guess, made by putting other elements into another crystal's structure, and relaxing or resizing it with learned potentials"}, "values": {"mean_charges_e": {"Sr": 1.52, "Y": 2.01, "B": -0.27}, "charges_of_unlike_sites_e": {"B1": -0.25, "B2": -0.29, "B3": -0.24, "B4": -0.31, "B5": -0.25, "B6": -0.3, "B7": -0.27}, "mean_basin_volumes_Å3": {"Sr": 16.5, "Y": 15.4, "B": 9.3}}, "ground_state": {"method": "r²SCAN", "program": "our DFT code", "energy_above_hull_meV_per_atom": 0, "magnetic_order": "none"}, "run_times": {"this_property": ["Our DFT code, r²SCAN single point with Bader charges (28 atoms, 288 k-points): 17 s on 16 vCPUs (AMD EPYC)."]}}